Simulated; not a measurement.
{"material": "amorphous Si₆₃Mg₂₄La₁₃ oxynitride with 38% N", "family": "silicate, aluminate and oxynitride glasses", "design": {"Al": 0, "Mg": 24, "Sr": 0, "La": 13, "Y": 0, "Sc": 0, "Ta": 0, "Ti": 0, "nitrogen": 38}, "nominal_atomic_percent": {"Si": 25.99, "Mg": 9.9, "La": 5.36, "O": 36.43, "N": 22.33}, "method": "One small cell of this glass, which a learned potential quenched from the melt. r²SCAN in the DFT code relaxed the atoms without spin, in a cell whose volume the potential had set, and HSE06 was run on the result. A gap lies between a cell's highest filled and lowest empty levels at Γ, so tail and defect states count. The formation energy is from the elements' crystals and O₂ and N₂ molecules, with no correction. The quench is many orders of magnitude faster than any real melt's, and the glass has no hydrogen or pores, so a deposited film may be denser or lighter. This composition may crystallise, unmix or lose nitrogen when it is really melted.", "check_against_measurements": "None of these values has been checked against measurements.", "atoms_in_the_cell": {"La": 4, "Mg": 8, "N": 18, "O": 29, "Si": 21}, "shows_crystalline_order": false, "formation_energy_ev_per_atom": -2.265, "r2scan_gap_ev": 3.55, "hse06_gap_ev": 4.584, "relaxation": {"converged": true, "steps": 7, "energy_change_ev": -0.17, "largest_force_left_ev_per_angstrom": 0.064}, "structure_from_the_learned_potential": {"cubic_cell_side_angstrom": 10.051, "positions_angstrom": {"La": [[4.441, 5.541, 4.89], [8.686, 5.744, 8.143], [5.196, 1.781, 0.779], [10.004, 1.678, 0.681]], "Mg": [[1.726, 3.244, 5.16], [4.999, 6.982, 8.227], [4.404, 2.179, 5.472], [5.902, 9.574, 3.761], [2.716, 8.214, 9.184], [1.637, 5.143, 9.996], [9.289, 10.02, 7.393], [2.53, 3.311, 2.466]], "N": [[0.975, 4.606, 8.054], [8.942, 3.201, 8.87], [8.921, 8.716, 9.125], [1.293, 9.505, 0.413], [5.246, 0.166, 5.69], [4.662, 8.098, 2.89], [0.058, 8.28, 4.277], [0.977, 1.51, 8.318], [7.526, 1.007, 9.957], [8.039, 9.432, 5.729], [8.877, 0.684, 3.183], [2.818, 8.328, 5.073], [6.696, 8.525, 0.799], [4.098, 9.613, 0.597], [4.513, 6.885, 0.221], [7.618, 1.561, 7.132], [8.181, 3.51, 2.409], [3.188, 9.534, 7.605]], "O": [[3.582, 3.375, 4.102], [2.239, 5.105, 5.711], [6.16, 2.922, 8.86], [1.961, 7.256, 2.709], [2.6, 1.771, 6.165], [2.512, 9.811, 2.846], [6.261, 1.363, 2.806], [4.206, 4.344, 9.22], [7.999, 4.409, 6.505], [6.533, 9.348, 8.086], [9.448, 7.871, 1.661], [7.574, 8.357, 3.361], [7.59, 6.111, 1.681], [6.288, 5.527, 8.226], [4.984, 7.605, 6.4], [0.437, 4.083, 1.082], [2.991, 6.493, 7.967], [2.623, 1.751, 1.22], [4.948, 3.81, 6.612], [9.914, 2.781, 6.222], [9.838, 5.736, 3.122], [5.704, 4.394, 1.263], [7.492, 2.497, 4.753], [0.885, 6.956, 9.73], [6.278, 5.072, 3.753], [0.769, 7.049, 6.64], [0.878, 9.724, 6.4], [0.765, 3.281, 3.446], [3.071, 4.822, 1.35]], "Si": [[4.413, 5.239, 0.574], [7.624, 2.175, 8.732], [3.05, 8.365, 3.364], [7.714, 7.706, 1.875], [6.758, 0.068, 6.569], [0.304, 3.02, 7.887], [7.409, 9.416, 9.518], [5.406, 4.167, 8.1], [8.231, 2.883, 6.111], [7.764, 1.943, 3.245], [1.161, 8.305, 5.611], [9.815, 4.19, 2.56], [8.726, 9.375, 4.199], [2.618, 0.096, 1.236], [1.81, 5.776, 7.116], [2.034, 0.684, 7.227], [4.074, 8.968, 6.248], [0.152, 8.331, 0.105], [4.937, 8.235, 1.17], [0.365, 7.234, 2.989], [6.93, 4.755, 2.347]]}}, "structure_relaxed_by_dft": {"cubic_cell_side_angstrom": 10.051, "positions_angstrom": {"La": [[4.469, 5.518, 4.918], [8.672, 5.696, 8.096], [5.201, 1.851, 0.817], [9.971, 1.581, 0.661]], "Mg": [[1.735, 3.215, 5.153], [4.986, 7.045, 8.213], [4.391, 2.16, 5.499], [5.899, 9.54, 3.779], [2.677, 8.129, 9.17], [1.599, 5.121, 9.98], [9.315, 0.036, 7.374], [2.503, 3.329, 2.462]], "N": [[0.958, 4.596, 8.02], [8.936, 3.197, 8.869], [8.966, 8.828, 9.162], [1.346, 9.481, 0.433], [5.235, 0.145, 5.699], [4.666, 8.081, 2.879], [0.073, 8.283, 4.273], [0.941, 1.472, 8.321], [7.471, 1.027, 9.952], [8.055, 9.476, 5.71], [8.911, 0.675, 3.127], [2.828, 8.351, 5.07], [6.711, 8.515, 0.791], [4.17, 9.701, 0.63], [4.454, 6.95, 0.196], [7.58, 1.558, 7.146], [8.165, 3.492, 2.392], [3.177, 9.479, 7.626]], "O": [[3.59, 3.324, 4.085], [2.235, 5.082, 5.676], [6.174, 2.998, 8.902], [1.973, 7.267, 2.71], [2.596, 1.753, 6.194], [2.562, 9.841, 2.851], [6.273, 1.346, 2.81], [4.187, 4.371, 9.259], [7.926, 4.383, 6.484], [6.556, 9.303, 8.075], [9.463, 7.867, 1.666], [7.587, 8.342, 3.356], [7.597, 6.11, 1.67], [6.246, 5.575, 8.224], [4.982, 7.605, 6.383], [0.452, 4.023, 1.078], [2.995, 6.458, 7.93], [2.603, 1.77, 1.201], [4.905, 3.777, 6.668], [9.892, 2.758, 6.242], [9.874, 5.717, 3.083], [5.665, 4.465, 1.32], [7.529, 2.454, 4.74], [0.878, 6.964, 9.715], [6.345, 5.105, 3.783], [0.792, 7.044, 6.633], [0.879, 9.722, 6.391], [0.744, 3.271, 3.456], [3.04, 4.871, 1.365]], "Si": [[4.38, 5.297, 0.588], [7.594, 2.191, 8.732], [3.067, 8.378, 3.367], [7.734, 7.705, 1.867], [6.749, 0.055, 6.563], [0.297, 3.005, 7.888], [7.405, 9.429, 9.523], [5.379, 4.207, 8.127], [8.224, 2.854, 6.115], [7.779, 1.917, 3.232], [1.177, 8.309, 5.611], [9.815, 4.158, 2.54], [8.744, 9.38, 4.18], [2.659, 0.124, 1.242], [1.819, 5.75, 7.078], [2.047, 0.656, 7.251], [4.071, 8.958, 6.254], [0.175, 8.344, 0.12], [4.946, 8.276, 1.166], [0.385, 7.223, 2.999], [6.933, 4.768, 2.367]]}}, "run_times": ["a learned potential's quench at 7 K/ps in LAMMPS, 4 melts to a run, 4 runs (398 to 402 atoms): 3,712 to 5,702 s each on 4 vCPUs (AMD EPYC, Intel Xeon).", "a learned potential's quench of 6 small cells in LAMMPS (80 atoms): 349 s on 4 vCPUs (AMD EPYC).", "r²SCAN relaxation, 6 runs (78 to 80 atoms): 30 to 137 s each on 16 vCPUs (AMD EPYC, Intel Xeon).", "r²SCAN single point, 6 runs (78 to 80 atoms): 6 to 21 s each on 16 vCPUs (AMD EPYC, Intel Xeon).", "HSE06 single point, 6 runs (78 to 80 atoms): 13 to 31 s each on 16 vCPUs (AMD EPYC, Intel Xeon)."]}